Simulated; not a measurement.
{"series": "Diffusion of Ru along grain boundaries of Co (hcp)", "what_changes": "the boundary", "about": "These values are gathered from the members' own records, and the series may have further members that aren't given here. A pair of members is compared in the methods that have both. The methods disagree on it if two put it in opposite orders, each by more than any stated margin, and it's otherwise too close to tell if one is within that margin. Signs are counted likewise. A percentage is null where the mean size is within the margin. Agreement between methods doesn't show that they're right.", "quantities": [{"quantity": "activation energy in the easiest direction, in eV", "methods_and_checks": ["Each activation energy counts from the lowest state in its own cell, so a boundary that binds the mover can have a higher one than the crystal and still carry more. H, B, C, N and O were made to travel only as interstitials. This sort missed its lab check, of activation energies in metals. Differences between guests in one metal were off by 0.41 eV, or 148% of their measured size. Differences between metals' self-diffusion were off by 0.50 eV, or 54% of their measured size. Most guests' measurements are of the triple product, which includes segregation, and were compared with the route's top over the guest in the perfect crystal. The median of three of our higher-energy boundaries stood for a polycrystal. Each was taken in its easiest direction, though a real polycrystal needs the harder ones too."], "members": [{"member": "(10-11)[1-210] symmetric tilt boundary"}, {"member": "Σ7 (21-30)[0001] symmetric tilt boundary"}]}, {"quantity": "segregation energy of the lowest state, in eV (negative where it's bound)", "methods_and_checks": ["Each activation energy counts from the lowest state in its own cell, so a boundary that binds the mover can have a higher one than the crystal and still carry more. H, B, C, N and O were made to travel only as interstitials. This sort missed its lab check, of activation energies in metals. Differences between guests in one metal were off by 0.41 eV, or 148% of their measured size. Differences between metals' self-diffusion were off by 0.50 eV, or 54% of their measured size. Most guests' measurements are of the triple product, which includes segregation, and were compared with the route's top over the guest in the perfect crystal. The median of three of our higher-energy boundaries stood for a polycrystal. Each was taken in its easiest direction, though a real polycrystal needs the harder ones too."], "members": [{"member": "(10-11)[1-210] symmetric tilt boundary"}, {"member": "Σ7 (21-30)[0001] symmetric tilt boundary"}]}, {"quantity": "activation energy in the easiest direction less the perfect crystal's, in eV", "methods_and_checks": ["Each activation energy counts from the lowest state in its own cell, so a boundary that binds the mover can have a higher one than the crystal and still carry more. H, B, C, N and O were made to travel only as interstitials. This sort missed its lab check, of activation energies in metals. Differences between guests in one metal were off by 0.41 eV, or 148% of their measured size. Differences between metals' self-diffusion were off by 0.50 eV, or 54% of their measured size. Most guests' measurements are of the triple product, which includes segregation, and were compared with the route's top over the guest in the perfect crystal. The median of three of our higher-energy boundaries stood for a polycrystal. Each was taken in its easiest direction, though a real polycrystal needs the harder ones too."], "members": [{"member": "(10-11)[1-210] symmetric tilt boundary"}, {"member": "Σ7 (21-30)[0001] symmetric tilt boundary"}]}, {"quantity": "activation energy of that mover's dilute flux in the easiest direction less the perfect crystal's, in eV (with the segregation energy counted)", "methods_and_checks": ["Each activation energy counts from the lowest state in its own cell, so a boundary that binds the mover can have a higher one than the crystal and still carry more. H, B, C, N and O were made to travel only as interstitials. This sort missed its lab check, of activation energies in metals. Differences between guests in one metal were off by 0.41 eV, or 148% of their measured size. Differences between metals' self-diffusion were off by 0.50 eV, or 54% of their measured size. Most guests' measurements are of the triple product, which includes segregation, and were compared with the route's top over the guest in the perfect crystal. The median of three of our higher-energy boundaries stood for a polycrystal. Each was taken in its easiest direction, though a real polycrystal needs the harder ones too."], "members": [{"member": "(10-11)[1-210] symmetric tilt boundary"}, {"member": "Σ7 (21-30)[0001] symmetric tilt boundary"}]}]}